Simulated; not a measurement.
{"material": "amorphous As₄₈Si₁₀Te₄₂", "family": "chalcogenide glasses", "design": {"Ge": 0, "As": 48, "Sb": 0, "Si": 10, "Ga": 0, "chalcogens": {"Te": 100}}, "nominal_atomic_percent": {"As": 48, "Si": 10, "Te": 42.0}, "method": "One small cell of this glass, which a learned potential quenched from the melt. r²SCAN-D3 in the DFT code relaxed the atoms without spin, in a cell whose volume the potential had set, and HSE06 was run on the result. A gap lies between a cell's highest filled and lowest empty levels at Γ. The gap without tail states leaves about four orbitals per hundred atoms out of each band. The formation energy is from the elements' crystals, with no correction. The quench is many orders of magnitude faster than any real melt's, and the glass has no hydrogen or pores, so a deposited film may be denser or lighter. This composition may crystallise or unmix when it is really melted. In tests r²SCAN-D3 lowered the potential's resting cells by 20 to 75 meV/atom, so the potential's structures are approximate.", "check_against_measurements": "None of these values has been checked against measurements.", "atoms_in_the_cell": {"As": 38, "Si": 8, "Te": 33}, "shows_crystalline_order": false, "formation_energy_ev_per_atom": 0.085, "r2scan_gap_ev": 0.583, "r2scan_gap_without_tail_states_ev": 1.212, "hse06_gap_ev": 0.892, "hse06_gap_without_tail_states_ev": 1.58, "relaxation": {"converged": true, "steps": 17, "energy_change_ev": -2.289, "largest_force_left_ev_per_angstrom": 0.043}, "structure_from_the_learned_potential": {"cubic_cell_side_angstrom": 13.509, "positions_angstrom": {"As": [[5.901, 11.612, 5.482], [4.512, 8.331, 11.06], [12.245, 2.839, 8.303], [4.923, 4.35, 6.577], [2.297, 11.525, 11.283], [10.608, 2.257, 10.88], [10.401, 2.543, 1.834], [2.381, 10.782, 3.209], [12.069, 9.903, 5.167], [12.441, 3.405, 12.143], [8.77, 4.234, 6.885], [12.001, 10.596, 2.092], [4.555, 6.125, 0.11], [3.987, 7.724, 1.928], [10.371, 12.456, 1.831], [2.651, 4.216, 3.006], [0.273, 3.775, 6.581], [8.218, 11.492, 2.627], [3.761, 2.069, 3.585], [10.477, 8.686, 1.656], [10.427, 12.26, 12.85], [3.999, 12.391, 6.889], [4.542, 6.493, 9.331], [10.923, 4.943, 8.209], [7.026, 6.361, 9.451], [4.303, 4.415, 10.766], [1.455, 12.74, 9.288], [13.434, 11.76, 6.08], [5.449, 0.72, 7.799], [11.371, 5.527, 12.972], [12.502, 12.456, 9.785], [9.698, 4.865, 1.166], [9.698, 4.484, 10.342], [5.768, 10.037, 9.757], [1.56, 5.121, 8.244], [4.839, 2.043, 1.3], [2.137, 9.092, 10.717], [12.014, 7.182, 2.981]], "Si": [[4.64, 11.781, 10.902], [4.264, 10.236, 7.927], [3.799, 2.446, 7.462], [5.624, 3.165, 4.652], [4.731, 4.413, 1.747], [2.743, 3.3, 9.342], [7.261, 10.591, 0.606], [11.643, 12.497, 7.559]], "Te": [[6.617, 5.089, 3.287], [10.385, 5.716, 4.513], [5.363, 12.093, 13.36], [2.396, 5.195, 12.425], [0.382, 8.1, 4.671], [9.56, 11.051, 7.467], [8.927, 9.144, 3.701], [1.961, 9.223, 8.096], [2.389, 9.484, 0.867], [8.843, 10.26, 12.191], [7.402, 3.661, 9.178], [13.19, 5.786, 9.904], [12.675, 1.826, 0.688], [11.69, 3.339, 4.038], [12.245, 9.881, 10.201], [7.878, 6.711, 7.019], [8.712, 1.594, 12.634], [3.105, 5.664, 5.17], [1.368, 13.063, 2.364], [7.792, 4.236, 12.995], [4.808, 11.827, 3.098], [11.245, 8.862, 7.508], [5.377, 9.09, 5.946], [12.833, 0.002, 4.196], [5.315, 0.642, 10.406], [1.765, 1.628, 6.209], [12.751, 10.916, 13.059], [13.368, 5.944, 1.126], [7.336, 1.339, 4.947], [1.38, 1.584, 10.593], [7.23, 1.162, 2.125], [10.629, 1.248, 7.005], [6.566, 8.262, 1.374]]}}, "structure_relaxed_by_dft": {"cubic_cell_side_angstrom": 13.509, "positions_angstrom": {"As": [[5.935, 11.362, 5.461], [4.33, 8.145, 11.116], [12.144, 2.904, 8.249], [4.845, 4.13, 6.716], [2.31, 11.359, 11.359], [10.815, 2.403, 10.853], [10.424, 2.818, 1.961], [2.525, 10.71, 3.309], [12.124, 9.755, 5.216], [12.665, 3.573, 12.115], [8.711, 4.305, 6.697], [11.833, 10.58, 2.024], [4.705, 5.989, 0.246], [4.711, 7.952, 1.807], [10.352, 12.547, 1.827], [2.586, 4.156, 3.139], [0.33, 3.777, 6.659], [8.135, 11.646, 2.509], [3.67, 1.992, 3.66], [10.339, 8.69, 1.572], [10.456, 12.688, 12.846], [4.061, 12.232, 6.812], [4.505, 6.333, 9.411], [10.729, 4.93, 8.014], [7.01, 6.277, 9.587], [4.253, 4.343, 10.955], [1.582, 12.615, 9.348], [0.074, 11.613, 6.07], [5.38, 0.634, 7.718], [11.439, 5.647, 12.721], [12.626, 12.436, 9.822], [9.916, 5.122, 1.116], [9.735, 4.543, 10.279], [5.659, 9.744, 9.798], [1.565, 4.976, 8.441], [4.738, 2.09, 1.412], [1.99, 8.952, 10.767], [11.857, 6.99, 2.682]], "Si": [[4.651, 11.587, 10.934], [4.2, 10.075, 7.916], [3.655, 2.291, 7.665], [5.537, 3.078, 4.73], [4.677, 4.417, 1.992], [2.664, 3.179, 9.571], [7.317, 10.85, 0.371], [11.812, 12.436, 7.55]], "Te": [[6.588, 5.016, 3.483], [10.172, 5.625, 4.807], [5.242, 12.188, 13.327], [2.435, 5.311, 12.639], [0.26, 7.99, 4.275], [9.697, 11.076, 7.443], [8.78, 9.333, 3.571], [1.881, 9.16, 8.176], [2.617, 9.32, 1.032], [8.871, 10.836, 11.922], [7.347, 3.693, 9.485], [13.174, 5.799, 9.996], [12.587, 1.968, 0.798], [11.928, 3.711, 3.933], [12.215, 9.904, 10.405], [7.667, 6.681, 7.037], [8.887, 1.852, 12.59], [3.016, 5.472, 5.375], [1.315, 12.833, 2.325], [7.856, 4.37, 13.186], [4.873, 11.883, 3.145], [11.274, 8.815, 7.576], [4.971, 8.921, 5.814], [12.809, 13.343, 4.238], [5.619, 0.3, 10.314], [1.619, 1.5, 6.409], [12.725, 11.229, 13.055], [13.351, 6.947, 0.497], [7.138, 1.136, 4.886], [1.384, 1.364, 10.802], [7.182, 1.373, 2.081], [10.788, 1.137, 6.814], [6.818, 8.409, 0.262]]}}, "run_times": ["a learned potential's quench at 0.5 K/ps in LAMMPS, 4 melts to a run, 4 runs (400 atoms): 5,954 to 6,341 s each on 4 vCPUs (AMD EPYC).", "a learned potential's quench of 6 small cells in LAMMPS (79 atoms): 211 s on 4 vCPUs (AMD EPYC).", "r²SCAN-D3 relaxation, 6 runs (79 to 80 atoms): 232 to 678 s each on 16 vCPUs (Intel Xeon).", "r²SCAN-D3 single point, 6 runs (79 to 80 atoms): 11 to 27 s each on 16 vCPUs (AMD EPYC, Intel Xeon).", "HSE06 single point, 6 runs (79 to 80 atoms): 32 to 94 s each on 16 vCPUs (AMD EPYC, Intel Xeon)."]}